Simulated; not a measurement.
{"material": "P6₃/mmc InSe(0001) on Pmc2₁ AlGaN₂(010) [wurtzite (10-10)]", "family": "junctions of semiconductors and insulators", "design": {"substrate": "AlGaN2", "film": "InSe", "fit": 1}, "method": "One abrupt interface between two stoichiometric slabs in vacuum, at 0 K, with the film strained to the substrate. Indices are on the axes of each space group's standard setting. Each crystal was relaxed beforehand in r²SCAN+rVV10 in VASP. The learned potential PET-MAD ranked its faces and endings, and with D3 chose the arrangement, and but for magnetic metals and some other magnets set the film's thinning and inner displacements and each slab's far face, which DFT holds as they are. r²SCAN+rVV10 in our DFT code (PAW, 480 eV, dipole correction) relaxed up to 6 Å on each side of the interface, and the same atoms of each slab alone, for up to three pairs of endings. The values are those of the pair with the highest work of separation less the cost of its two cuts, which is the potential's less what the bare slabs gain in DFT. Band edges are those of the unstrained bulk crystals in HSE06, plus any spin–orbit shift from r²SCAN in VASP, lined up by the atoms' potentials in each slab's middle, and followed to the interface along any field there.", "check_against_measurements": {"summary": "The valence offsets were compared with published measurements on 103 pairs, whatever face was measured, and the conduction offsets on 40, many of them derived from measured gaps. They were 0.91 and 0.93 eV off (root mean square). Half of the valence offsets were within 0.38 eV, but 19 missed by over 1 eV, and the worst by 3.9 eV. Sorted afterwards, those with a face that is said to be made neutral by a partly filled plane, or with a warning of a field, did no better than predicting no change, and those with a gap of over 6 eV were about 1.2 eV off. The work and the dipole are unchecked. About a fifth of the library was added after this comparison: most of its magnets, ordered alloys and semimetals, every crystal of over 24 atoms, and those with Pr, Nd or a noble gas.", "properties": {"valence offset": {"bar": "missed, with a mean error in a change of 0.92 eV, against a bar of 0.35 and 1.76 for predicting no change", "least_change_taken_as_resolved": "0.95 eV"}, "conduction offset": {"bar": "missed, with a mean error in a change of 0.70 eV, against a bar of 0.35 and 1.42 for predicting no change", "least_change_taken_as_resolved": "0.95 eV"}}}, "warnings": ["Under this face, AlGaN₂'s ordered cell has planes with unlike shares of Ga and Al, where a random alloy's are alike. So its bare levels and the values belong to this ordering and ending, and needn't be the alloy's.", "AlGaN₂ is a small ordered cell, which stands for a crystal whose mixed atoms are usually disordered. Its gap and band edges may differ from a random one's by a few tenths of an eV.", "Nothing tests how far the two crystals would react in time, or whether this interface could be grown. Other faces, endings or oxygen contents can give very different values."], "substrate": {"formula": "AlGaN2", "space_group": "Pmc2_1", "lattice_lengths_A": [3.141, 5.435, 5.088], "face": "(010)", "cells_in_the_ending": 1, "outer_planes_before_relaxing": "GaN, AlN at 0.9 Å, AlN at 2.7 Å", "on_the_relaxed_bare_face": "each element's outermost atom lies at a depth of 0.0 Å for N, 0.2 Å for Ga and 0.8 Å for Al", "hse06_gap_eV": 4.39, "r2scan_rvv10_gap_without_spin_orbit_coupling_eV": 3.55, "spin_orbit_coupling_included": true, "bare_ionisation_energy_eV": 6.84, "bare_electron_affinity_eV": 2.45}, "film": {"formula": "InSe", "space_group": "P6_3/mmc", "lattice_lengths_A": [4.026, 4.026, 16.911], "face": "(0001)", "cells_in_the_ending": 1, "outer_planes_before_relaxing": "Se, In at 1.3 Å", "on_the_relaxed_bare_face": "each element's outermost atom lies at a depth of 0.0 Å for Se and 1.3 Å for In", "note": "The lattice lengths are the unstrained crystal's, and the bare levels the strained film's.", "hse06_gap_eV": 1.12, "r2scan_rvv10_gap_without_spin_orbit_coupling_eV": 0.81, "spin_orbit_coupling_included": true, "bare_ionisation_energy_eV": 5.67, "bare_electron_affinity_eV": 4.54}, "fit": "7 cells of InSe(0001) on 6 of AlGaN₂(010), with [1-540] along [001], in 95.9 Å² and 276 atoms; the film is strained by +2.2% and −4.5% in the plane and +0.7% along its normal", "values": {"valence_offset_eV": 0.82, "conduction_offset_eV": -2.45, "work_of_separation_J_per_m2": 0.36, "shortest_distance_across_A": 2.94, "interface_dipole_eV": -0.36, "alignment": "straddling (type I), with the lower conduction edge in InSe and the higher valence edge in InSe"}, "standard_errors": {}, "definitions": {"valence_offset_eV": "The film's valence edge less the substrate's.", "conduction_offset_eV": "The film's conduction edge less the substrate's.", "work_of_separation_J_per_m2": "The energy to part the interface into two relaxed slabs, with the film still strained.", "shortest_distance_across_A": "The shortest distance between an atom of the substrate and one of the film.", "interface_dipole_eV": "How far joining raises the film's levels against the substrate's, from where a common vacuum level puts them."}, "search": ["the learned potential PET-MAD, with D3's dispersion, relaxed 32 placings, and has a work of separation of 0.39 J/m² for this one", "AlGaN₂ ends, before relaxing and in one cell of its face, in GaN, AlN at 0.9 Å, AlN at 2.7 Å", "InSe ends, before relaxing and in one cell of its face, in Se, In at 1.3 Å", "AlGaN₂'s indices are on its ordered cell's axes, and its (010) is the (10-10) face of its parent wurtzite"], "other_endings": [], "bonding": "shortest distance across 2.94 Å (Se–Ga, the film's atom first); contacts within 1.17 times their covalent radii and 0.7 Å of both atoms' shortest: none", "structure": {"cell_A": [[0.0, 10.175, 0.0], [-9.424, -5.088, 0.0], [0.0, 0.0, 60.48]], "symbols": "Ga N Al N N Al N Ga Ga N Al N N Al N Ga Ga N Al N N Al N Ga Ga N Al N N Al N Ga Ga N Al N N Al N Ga Ga N Al N N Al N Ga Ga N Al N N Al N Ga Ga N Al N N Al N Ga Ga N Al N N Al N Ga Ga N Al N N Al N Ga Ga N Al N N Al N Ga Ga N Al N N Al N Ga Ga N Al N N Al N Ga Ga N Al N N Al N Ga Ga N Al N N Al N Ga Ga N Al N N Al N Ga Ga N Al N N Al N Ga Ga N Al N N Al N Ga Ga N Al N N Al N Ga Ga N Al N N Al N Ga Ga N Al N N Al N Ga Ga N Al N N Al N Ga Ga N Al N N Al N Ga Ga N Al N N Al N Ga Se In In Se Se In In Se Se In In Se Se In In Se Se In In Se Se In In Se Se In In Se Se In In Se Se In In Se Se In In Se Se In In Se Se In In Se Se In In Se Se In In Se Se In In Se Se In In Se Se In In Se Se In In Se Se In In Se Se In In Se Se In In Se", "substrate_atoms": 192, "positions_from_the_learned_potential_A": [[-6.28, 0.17, 7.97], [-6.28, 1.96, 7.75], [-4.71, 2.53, 8.51], [-4.71, 4.42, 8.62], [-4.71, 1.89, 10.36], [-4.71, 0.01, 10.44], [-6.28, 4.5, 11.27], [-6.28, 2.53, 11.28], [-6.28, 0.0, 13.12], [-6.28, 1.96, 13.15], [-4.71, 2.54, 14.02], [-4.71, 4.43, 14.06], [-4.71, 1.89, 15.79], [-4.71, 0.0, 15.83], [-6.28, 4.51, 16.7], [-6.28, 2.55, 16.73], [-6.28, 0.0, 18.56], [-6.28, 1.96, 18.59], [-4.71, 2.54, 19.46], [-4.71, 4.43, 19.5], [-4.71, 1.89, 21.22], [-4.71, 0.0, 21.26], [-6.28, 4.51, 22.13], [-6.28, 2.55, 22.16], [-6.28, -0.01, 24.0], [-6.29, 1.95, 24.02], [-4.71, 2.56, 24.83], [-4.71, 4.44, 24.9], [-4.7, 1.87, 26.64], [-4.7, -0.02, 26.76], [-6.28, 4.48, 27.44], [-6.27, 2.68, 27.28], [-6.28, 5.26, 7.97], [-6.28, -3.12, 7.75], [-4.71, 7.62, 8.51], [-4.71, -0.67, 8.62], [-4.71, 6.98, 10.36], [-4.71, 5.1, 10.44], [-6.28, -0.59, 11.27], [-6.28, -2.56, 11.28], [-6.28, 5.09, 13.12], [-6.28, -3.12, 13.15], [-4.71, -2.54, 14.02], [-4.71, -0.66, 14.06], [-4.71, 6.98, 15.79], [-4.71, 5.09, 15.83], [-6.28, -0.58, 16.7], [-6.28, -2.54, 16.73], [-6.28, 5.09, 18.56], [-6.28, -3.12, 18.59], [-4.71, -2.54, 19.46], [-4.71, -0.66, 19.5], [-4.71, 6.98, 21.22], [-4.71, 5.09, 21.26], [-6.28, -0.58, 22.13], [-6.28, -2.54, 22.16], [-6.29, 5.08, 23.99], [-6.28, -3.13, 24.02], [-4.7, -2.53, 24.86], [-4.71, -0.64, 24.92], [-4.71, 6.98, 26.67], [-4.71, 5.09, 26.72], [-6.28, -0.58, 27.52], [-6.29, -2.38, 27.32], [-3.14, 0.17, 7.97], [-3.14, 1.96, 7.75], [-1.57, 2.53, 8.51], [-1.57, 4.42, 8.62], [-1.57, 1.89, 10.36], [-1.57, 0.01, 10.44], [-3.14, 4.5, 11.27], [-3.14, 2.53, 11.28], [-3.14, 0.0, 13.12], [-3.14, 1.96, 13.15], [-1.57, 2.54, 14.02], [-1.57, 4.43, 14.06], [-1.57, 1.89, 15.79], [-1.57, 0.0, 15.83], [-3.14, 4.51, 16.7], [-3.14, 2.55, 16.73], [-3.14, 0.0, 18.56], [-3.14, 1.96, 18.59], [-1.57, 2.54, 19.46], [-1.57, 4.43, 19.5], [-1.57, 1.89, 21.22], [-1.57, 0.0, 21.26], [-3.14, 4.51, 22.13], [-3.14, 2.55, 22.16], [-3.14, -0.02, 24.0], [-3.13, 1.95, 24.02], [-1.56, 2.56, 24.85], [-1.57, 4.44, 24.93], [-1.56, 1.88, 26.67], [-1.56, -0.03, 26.77], [-3.16, 4.52, 27.48], [-3.14, 2.71, 27.3], [-3.14, 5.26, 7.97], [-3.14, 7.05, 7.75], [-1.57, 7.62, 8.51], [-1.57, -0.67, 8.62], [-1.57, 6.98, 10.36], [-1.57, 5.1, 10.44], [-3.14, -0.59, 11.27], [-3.14, 7.62, 11.28], [-3.14, 5.09, 13.12], [-3.14, 7.05, 13.15], [-1.57, 7.63, 14.02], [-1.57, -0.66, 14.06], [-1.57, 6.98, 15.79], [-1.57, 5.09, 15.83], [-3.14, -0.58, 16.7], [-3.14, 7.63, 16.73], [-3.14, 5.09, 18.56], [-3.14, 7.05, 18.59], [-1.57, 7.63, 19.46], [-1.57, -0.66, 19.5], [-1.57, 6.98, 21.22], [-1.57, 5.09, 21.26], [-3.14, -0.58, 22.13], [-3.14, 7.63, 22.16], [-3.13, 5.08, 23.99], [-3.13, 7.05, 24.03], [-1.57, 7.65, 24.89], [-1.57, -0.64, 24.93], [-1.58, 6.98, 26.71], [-1.57, 5.09, 26.76], [-3.14, -0.58, 27.52], [-3.16, 7.77, 27.45], [-0.0, 0.17, 7.97], [-9.42, -3.12, 7.75], [-7.85, -2.56, 8.51], [-7.85, -0.67, 8.62], [-7.85, -3.19, 10.36], [-7.85, 5.1, 10.44], [-0.0, 4.5, 11.27], [-0.0, 2.53, 11.28], [0.0, 0.0, 13.12], [0.0, 1.96, 13.15], [-7.85, -2.54, 14.02], [-7.85, -0.66, 14.06], [-7.85, -3.2, 15.79], [-7.85, 5.09, 15.83], [0.0, 4.51, 16.7], [0.0, 2.55, 16.73], [0.0, 0.0, 18.56], [0.0, 1.96, 18.59], [-7.85, -2.54, 19.46], [-7.85, -0.66, 19.5], [-7.85, -3.2, 21.22], [-7.85, 5.09, 21.26], [0.0, 4.51, 22.13], [0.0, 2.55, 22.16], [-0.01, 10.16, 24.0], [-9.42, -3.13, 24.02], [-7.85, -2.53, 24.84], [-7.86, -0.65, 24.93], [-7.86, -3.22, 26.66], [-7.87, 5.06, 26.73], [-0.01, 4.51, 27.53], [-9.42, -2.38, 27.33], [-0.0, 5.26, 7.97], [-9.42, 1.96, 7.75], [-7.85, 2.53, 8.51], [-7.85, 4.42, 8.62], [-7.85, 1.89, 10.36], [-7.85, 0.01, 10.44], [-0.0, 9.59, 11.27], [-0.0, 7.62, 11.28], [0.0, 5.09, 13.12], [0.0, 7.05, 13.15], [-7.85, 2.54, 14.02], [-7.85, 4.43, 14.06], [-7.85, 1.89, 15.79], [-7.85, 0.0, 15.83], [0.0, 9.6, 16.7], [0.0, 7.63, 16.73], [0.0, 5.09, 18.56], [0.0, 7.05, 18.59], [-7.85, 2.54, 19.46], [-7.85, 4.43, 19.5], [-7.85, 1.89, 21.22], [-7.85, 0.0, 21.26], [0.0, 9.6, 22.13], [0.0, 7.63, 22.16], [-0.0, 5.08, 24.0], [-0.01, 7.04, 24.03], [-7.87, 2.56, 24.86], [-7.86, 4.44, 24.9], [-7.86, 1.87, 26.67], [-7.86, -0.01, 26.76], [-9.41, 4.48, 27.51], [-9.41, 2.66, 27.45], [-7.78, -1.94, 52.73], [-0.57, 2.48, 51.44], [-0.57, 2.48, 48.65], [-7.78, -1.93, 47.36], [-0.57, 2.5, 44.21], [-7.78, -1.91, 42.92], [-7.77, -1.91, 40.13], [-0.56, 2.5, 38.84], [-7.79, -1.93, 35.69], [-0.57, 2.48, 34.44], [-0.57, 2.43, 31.7], [-7.8, -1.99, 30.35], [-1.05, 0.24, 52.73], [-3.26, -0.43, 51.44], [-3.27, -0.42, 48.65], [-1.05, 0.25, 47.36], [-3.27, -0.41, 44.21], [-1.05, 0.27, 42.92], [-1.04, 0.27, 40.13], [-3.25, -0.41, 38.84], [-1.06, 0.25, 35.69], [-3.28, -0.42, 34.38], [-3.27, -0.4, 31.55], [-1.06, 0.28, 30.31], [-6.44, 4.61, 52.73], [-8.65, 3.93, 51.44], [-8.65, 3.94, 48.65], [-6.44, 4.61, 47.36], [-8.65, 3.95, 44.21], [-6.44, 4.63, 42.92], [-6.43, 4.63, 40.13], [-8.64, 3.95, 38.84], [-6.45, 4.61, 35.69], [-8.67, 3.94, 34.4], [-8.69, 3.95, 31.62], [-6.45, 4.6, 30.41], [-3.74, 7.51, 52.73], [-5.96, 6.84, 51.44], [-5.96, 6.84, 48.65], [-3.74, 7.52, 47.36], [-5.96, 6.86, 44.21], [-3.74, 7.54, 42.92], [-3.73, 7.54, 40.13], [-5.95, 6.86, 38.84], [-3.75, 7.52, 35.69], [-5.96, 6.85, 34.43], [-5.96, 6.82, 31.65], [-3.75, 7.49, 30.29], [-9.13, 1.7, 52.73], [-1.92, 6.11, 51.44], [-1.92, 6.12, 48.65], [-9.13, 1.71, 47.36], [-1.92, 6.13, 44.21], [-9.13, 1.72, 42.92], [-9.12, 1.72, 40.13], [-1.91, 6.13, 38.84], [-9.14, 1.71, 35.69], [-1.92, 6.12, 34.4], [-1.91, 6.09, 31.57], [-9.16, 1.74, 30.22], [-5.09, 0.97, 52.73], [-7.3, 0.3, 51.44], [-7.3, 0.3, 48.65], [-5.09, 0.98, 47.36], [-7.3, 0.32, 44.21], [-5.09, 1.0, 42.92], [-5.08, 1.0, 40.13], [-7.29, 0.32, 38.84], [-5.1, 0.98, 35.69], [-7.32, 0.31, 34.38], [-7.31, 0.3, 31.52], [-5.11, 1.02, 30.27], [-2.4, 3.88, 52.73], [-4.61, 3.2, 51.44], [-4.61, 3.21, 48.65], [-2.4, 3.89, 47.36], [-4.61, 3.23, 44.21], [-2.4, 3.9, 42.92], [-2.39, 3.9, 40.13], [-4.6, 3.23, 38.84], [-2.41, 3.89, 35.69], [-4.62, 3.21, 34.42], [-4.63, 3.19, 31.67], [-2.38, 3.81, 30.41]], "relaxed_positions_A": [[-6.28, 0.17, 7.97], [-6.28, 1.96, 7.75], [-4.71, 2.53, 8.51], [-4.71, 4.42, 8.62], [-4.71, 1.89, 10.36], [-4.71, 0.01, 10.44], [-6.28, 4.5, 11.27], [-6.28, 2.53, 11.28], [-6.28, 0.0, 13.12], [-6.28, 1.96, 13.15], [-4.71, 2.54, 14.02], [-4.71, 4.43, 14.06], [-4.71, 1.89, 15.79], [-4.71, 0.0, 15.83], [-6.28, 4.51, 16.7], [-6.28, 2.55, 16.73], [-6.28, 0.0, 18.56], [-6.28, 1.96, 18.59], [-4.71, 2.54, 19.46], [-4.71, 4.43, 19.5], [-4.71, 1.89, 21.22], [-4.71, 0.0, 21.26], [-6.28, 4.51, 22.13], [-6.28, 2.55, 22.16], [-6.28, -0.01, 24.0], [-6.29, 1.96, 24.02], [-4.71, 2.56, 24.84], [-4.71, 4.44, 24.9], [-4.7, 1.86, 26.64], [-4.7, -0.03, 26.76], [-6.28, 4.47, 27.45], [-6.27, 2.67, 27.31], [-6.28, 5.26, 7.97], [-6.28, -3.12, 7.75], [-4.71, 7.62, 8.51], [-4.71, -0.67, 8.62], [-4.71, 6.98, 10.36], [-4.71, 5.1, 10.44], [-6.28, -0.59, 11.27], [-6.28, -2.56, 11.28], [-6.28, 5.09, 13.12], [-6.28, -3.12, 13.15], [-4.71, -2.54, 14.02], [-4.71, -0.66, 14.06], [-4.71, 6.98, 15.79], [-4.71, 5.09, 15.83], [-6.28, -0.58, 16.7], [-6.28, -2.54, 16.73], [-6.28, 5.09, 18.56], [-6.28, -3.12, 18.59], [-4.71, -2.54, 19.46], [-4.71, -0.66, 19.5], [-4.71, 6.98, 21.22], [-4.71, 5.09, 21.26], [-6.28, -0.58, 22.13], [-6.28, -2.54, 22.16], [-6.29, 5.08, 24.0], [-6.28, -3.13, 24.02], [-4.7, -2.53, 24.86], [-4.71, -0.65, 24.92], [-4.71, 6.97, 26.67], [-4.71, 5.08, 26.73], [-6.28, -0.59, 27.52], [-6.29, -2.39, 27.34], [-3.14, 0.17, 7.97], [-3.14, 1.96, 7.75], [-1.57, 2.53, 8.51], [-1.57, 4.42, 8.62], [-1.57, 1.89, 10.36], [-1.57, 0.01, 10.44], [-3.14, 4.5, 11.27], [-3.14, 2.53, 11.28], [-3.14, 0.0, 13.12], [-3.14, 1.96, 13.15], [-1.57, 2.54, 14.02], [-1.57, 4.43, 14.06], [-1.57, 1.89, 15.79], [-1.57, 0.0, 15.83], [-3.14, 4.51, 16.7], [-3.14, 2.55, 16.73], [-3.14, 0.0, 18.56], [-3.14, 1.96, 18.59], [-1.57, 2.54, 19.46], [-1.57, 4.43, 19.5], [-1.57, 1.89, 21.22], [-1.57, 0.0, 21.26], [-3.14, 4.51, 22.13], [-3.14, 2.55, 22.16], [-3.14, -0.01, 24.0], [-3.14, 1.96, 24.02], [-1.57, 2.56, 24.85], [-1.57, 4.44, 24.93], [-1.56, 1.87, 26.67], [-1.57, -0.03, 26.77], [-3.16, 4.5, 27.49], [-3.14, 2.69, 27.32], [-3.14, 5.26, 7.97], [-3.14, 7.05, 7.75], [-1.57, 7.62, 8.51], [-1.57, -0.67, 8.62], [-1.57, 6.98, 10.36], [-1.57, 5.1, 10.44], [-3.14, -0.59, 11.27], [-3.14, 7.62, 11.28], [-3.14, 5.09, 13.12], [-3.14, 7.05, 13.15], [-1.57, 7.63, 14.02], [-1.57, -0.66, 14.06], [-1.57, 6.98, 15.79], [-1.57, 5.09, 15.83], [-3.14, -0.58, 16.7], [-3.14, 7.63, 16.73], [-3.14, 5.09, 18.56], [-3.14, 7.05, 18.59], [-1.57, 7.63, 19.46], [-1.57, -0.66, 19.5], [-1.57, 6.98, 21.22], [-1.57, 5.09, 21.26], [-3.14, -0.58, 22.13], [-3.14, 7.63, 22.16], [-3.13, 5.08, 24.0], [-3.14, 7.05, 24.03], [-1.57, 7.65, 24.89], [-1.57, -0.65, 24.93], [-1.58, 6.97, 26.71], [-1.57, 5.08, 26.77], [-3.14, -0.58, 27.54], [-3.16, 7.77, 27.44], [-0.0, 0.17, 7.97], [-9.42, -3.12, 7.75], [-7.85, -2.56, 8.51], [-7.85, -0.67, 8.62], [-7.85, -3.19, 10.36], [-7.85, 5.1, 10.44], [-0.0, 4.5, 11.27], [-0.0, 2.53, 11.28], [0.0, 0.0, 13.12], [0.0, 1.96, 13.15], [-7.85, -2.54, 14.02], [-7.85, -0.66, 14.06], [-7.85, -3.2, 15.79], [-7.85, 5.09, 15.83], [0.0, 4.51, 16.7], [0.0, 2.55, 16.73], [0.0, 0.0, 18.56], [0.0, 1.96, 18.59], [-7.85, -2.54, 19.46], [-7.85, -0.66, 19.5], [-7.85, -3.2, 21.22], [-7.85, 5.09, 21.26], [0.0, 4.51, 22.13], [0.0, 2.55, 22.16], [-0.01, 10.16, 24.0], [-9.42, -3.13, 24.02], [-7.85, -2.53, 24.85], [-7.85, -0.65, 24.93], [-7.86, -3.22, 26.66], [-7.86, 5.06, 26.74], [-0.01, 4.5, 27.54], [-9.42, -2.39, 27.35], [-0.0, 5.26, 7.97], [-9.42, 1.96, 7.75], [-7.85, 2.53, 8.51], [-7.85, 4.42, 8.62], [-7.85, 1.89, 10.36], [-7.85, 0.01, 10.44], [-0.0, 9.59, 11.27], [-0.0, 7.62, 11.28], [0.0, 5.09, 13.12], [0.0, 7.05, 13.15], [-7.85, 2.54, 14.02], [-7.85, 4.43, 14.06], [-7.85, 1.89, 15.79], [-7.85, 0.0, 15.83], [0.0, 9.6, 16.7], [0.0, 7.63, 16.73], [0.0, 5.09, 18.56], [0.0, 7.05, 18.59], [-7.85, 2.54, 19.46], [-7.85, 4.43, 19.5], [-7.85, 1.89, 21.22], [-7.85, 0.0, 21.26], [0.0, 9.6, 22.13], [0.0, 7.63, 22.16], [0.0, 5.08, 24.0], [-0.01, 7.04, 24.03], [-7.87, 2.56, 24.86], [-7.86, 4.44, 24.91], [-7.86, 1.86, 26.67], [-7.86, -0.02, 26.77], [-9.41, 4.48, 27.52], [-9.42, 2.66, 27.44], [-7.78, -1.94, 52.74], [-0.57, 2.47, 51.45], [-0.57, 2.48, 48.66], [-7.78, -1.93, 47.37], [-0.57, 2.49, 44.22], [-7.78, -1.92, 42.93], [-7.77, -1.92, 40.14], [-0.56, 2.49, 38.85], [-7.79, -1.93, 35.71], [-0.57, 2.48, 34.46], [-0.58, 2.44, 31.72], [-7.8, -1.99, 30.36], [-1.05, 0.24, 52.74], [-3.26, -0.43, 51.45], [-3.26, -0.43, 48.66], [-1.05, 0.25, 47.37], [-3.26, -0.41, 44.22], [-1.05, 0.26, 42.93], [-1.04, 0.26, 40.14], [-3.25, -0.41, 38.85], [-1.06, 0.25, 35.71], [-3.28, -0.43, 34.38], [-3.27, -0.4, 31.56], [-1.06, 0.28, 30.32], [-6.43, 4.6, 52.74], [-8.65, 3.93, 51.45], [-8.65, 3.93, 48.66], [-6.43, 4.61, 47.37], [-8.65, 3.95, 44.22], [-6.43, 4.63, 42.93], [-6.42, 4.62, 40.14], [-8.64, 3.95, 38.85], [-6.44, 4.61, 35.71], [-8.67, 3.93, 34.41], [-8.68, 3.96, 31.63], [-6.44, 4.61, 30.42], [-3.74, 7.51, 52.74], [-5.95, 6.83, 51.45], [-5.96, 6.84, 48.66], [-3.74, 7.52, 47.37], [-5.96, 6.86, 44.22], [-3.74, 7.53, 42.93], [-3.73, 7.53, 40.14], [-5.94, 6.86, 38.85], [-3.75, 7.52, 35.71], [-5.96, 6.85, 34.44], [-5.97, 6.83, 31.68], [-3.75, 7.49, 30.31], [-9.13, 1.69, 52.74], [-1.92, 6.11, 51.45], [-1.92, 6.11, 48.66], [-9.13, 1.7, 47.37], [-1.92, 6.13, 44.22], [-9.13, 1.72, 42.93], [-9.12, 1.72, 40.14], [-1.9, 6.13, 38.85], [-9.14, 1.7, 35.71], [-1.92, 6.12, 34.41], [-1.91, 6.1, 31.61], [-9.16, 1.75, 30.24], [-5.09, 0.97, 52.74], [-7.3, 0.29, 51.45], [-7.3, 0.3, 48.66], [-5.09, 0.97, 47.37], [-7.3, 0.31, 44.22], [-5.09, 0.99, 42.93], [-5.08, 0.99, 40.14], [-7.29, 0.31, 38.85], [-5.1, 0.97, 35.71], [-7.32, 0.3, 34.38], [-7.31, 0.31, 31.54], [-5.1, 1.03, 30.28], [-2.39, 3.87, 52.74], [-4.61, 3.2, 51.45], [-4.61, 3.2, 48.66], [-2.4, 3.88, 47.37], [-4.61, 3.22, 44.22], [-2.39, 3.9, 42.93], [-2.38, 3.9, 40.14], [-4.6, 3.22, 38.85], [-2.4, 3.88, 35.71], [-4.62, 3.2, 34.44], [-4.62, 3.2, 31.69], [-2.38, 3.82, 30.42]], "largest_force_eV_per_A": 0.022}, "run_times": ["structure search with the learned potential PET-MAD and D3 (276 atoms): 508 s on 16 vCPUs (Intel Xeon).", "r²SCAN+rVV10 potentials and edges of a bulk crystal in our DFT code, 2 runs (8 atoms): 5 to 8 s each on 16 vCPUs (AMD EPYC, Intel Xeon).", "HSE06 band edges of a bulk crystal in our DFT code, 2 runs (8 atoms): 7 to 14 s each on 16 vCPUs (AMD EPYC, Intel Xeon).", "r²SCAN+rVV10 relaxation of a slab in our DFT code, 3 runs (84 to 276 atoms): 90 to 649 s each on 16 vCPUs (AMD EPYC, Intel Xeon).", "r²SCAN+rVV10 single point of a slab in our DFT code (276 atoms): 476 s on 60 vCPUs (AMD EPYC).", "r²SCAN+rVV10 single point of a slab in our DFT code, 2 runs (84 to 192 atoms): 67 to 156 s each on 16 vCPUs (AMD EPYC)."]}